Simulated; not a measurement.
{"series": "Adsorption of the hydrides of C, N, O and F on hydroxylated wurtzite ZnO(10-10), with 3.0 terminal OH, 3.0 bridging OH and 3.0 H₂O per nm², beyond DFT", "what_changes": "the element", "about": "These values are gathered from the members' own records, and the series may have further members that aren't given here. A pair of members is compared in the methods that have both. The methods disagree on it if two put it in opposite orders, each by more than any stated margin, and it's otherwise too close to tell if one is within that margin. Signs are counted likewise. A percentage is null where the mean size is within the margin. Agreement between methods doesn't show that they're right.", "quantities": [{"quantity": "adsorption energy, in eV", "methods_and_checks": ["Plane-wave PAW DFT, with one adsorbate in a periodic slab's cell. A learned potential proposed the poses, r²SCAN+rVV10 relaxed the best, and the other functionals took its lowest structure, which they relaxed again on metals and left as it was elsewhere, so another form may be lower in them. Each value is for the lowest structure found in which the adsorbate stays whole, counted from the clean slab and the free adsorbate, and is negative for binding. A member that reacted in every start, or in effect in its lowest structure, is missing. Reactions weren't searched for and no barrier was calculated, so a member with no remark on a lower product may be only metastable too. Members can also differ in their cell, as each one's coverage shows, and unlike surfaces in their slab's thickness and in how fully they're ended. The methods beyond DFT are single points on r²SCAN+rVV10's structures. The RPA takes the whole slab and PBEsol's orbitals, and rSE adds renormalised single excitations. A CCSD(T)-corrected value is RPA+rSE's on the slab, or failing that r²SCAN+rVV10's, plus CCSD(T)'s difference from it on a capped cluster."], "members": [{"member": "NH3", "note": "0.7 per nm²; hydrogen-bonded; in r²SCAN+rVV10 its class is unchecked against measurements; in RPA+rSE its class is unchecked against measurements", "RPA+rSE": -0.48, "RPA": -0.38, "r²SCAN+rVV10": -0.57, "rev-vdW-DF2": -0.52, "RPBE-D3": -0.48, "HSE06-D3": -0.56, "ωB97M-V": -0.46}, {"member": "H2O", "note": "0.7 per nm²; hydrogen-bonded; in r²SCAN+rVV10 its class is unchecked against measurements; in RPA+rSE its class is unchecked against measurements", "RPA+rSE": -0.57, "RPA": -0.44, "r²SCAN+rVV10": -0.66, "rev-vdW-DF2": -0.58, "RPBE-D3": -0.52, "HSE06-D3": -0.62, "ωB97M-V": -0.54}, {"member": "HF", "note": "0.7 per nm²; hydrogen-bonded; the search also met a lower product of a reaction, at -0.97 eV in r²SCAN+rVV10; in r²SCAN+rVV10 its class is unchecked against measurements; in RPA+rSE its class is unchecked against measurements", "RPA+rSE": -0.75, "RPA": -0.63, "r²SCAN+rVV10": -0.84, "rev-vdW-DF2": -0.79, "RPBE-D3": -0.73, "HSE06-D3": -0.8, "ωB97M-V": -0.73}], "agreement": {"margin": 0.05, "all methods": {"on_each_member's_sign": {"agree": 3, "disagree": 0}, "on_each_pair's_order": {"agree": 2, "disagree": 0, "too_close_to_tell": 1}}, "RPA against RPA+rSE": {"on_each_member's_sign": {"agree": 3, "disagree": 0}, "on_each_pair's_order": {"agree": 3, "disagree": 0}, "mean_difference": 0.117, "mean_absolute_difference_as_percent_of_the_mean_size": 19.4, "mean_absolute_difference_in_changes_between_members_as_percent_of_their_mean_size": 11.1}, "r²SCAN+rVV10 against RPA+rSE": {"on_each_member's_sign": {"agree": 3, "disagree": 0}, "on_each_pair's_order": {"agree": 3, "disagree": 0}, "mean_difference": -0.09, "mean_absolute_difference_as_percent_of_the_mean_size": 15.0, "mean_absolute_difference_in_changes_between_members_as_percent_of_their_mean_size": 0.0}, "rev-vdW-DF2 against RPA+rSE": {"on_each_member's_sign": {"agree": 3, "disagree": 0}, "on_each_pair's_order": {"agree": 3, "disagree": 0}, "mean_difference": -0.03, "mean_absolute_difference_as_percent_of_the_mean_size": 5.0, "mean_absolute_difference_in_changes_between_members_as_percent_of_their_mean_size": 11.1}, "RPBE-D3 against RPA+rSE": {"on_each_member's_sign": {"agree": 3, "disagree": 0}, "on_each_pair's_order": {"agree": 2, "disagree": 0, "too_close_to_tell": 1}, "mean_difference": 0.0233, "mean_absolute_difference_as_percent_of_the_mean_size": 3.9, "mean_absolute_difference_in_changes_between_members_as_percent_of_their_mean_size": 18.5}, "HSE06-D3 against RPA+rSE": {"on_each_member's_sign": {"agree": 3, "disagree": 0}, "on_each_pair's_order": {"agree": 3, "disagree": 0}, "mean_difference": -0.06, "mean_absolute_difference_as_percent_of_the_mean_size": 10.0, "mean_absolute_difference_in_changes_between_members_as_percent_of_their_mean_size": 11.1}, "ωB97M-V against RPA+rSE": {"on_each_member's_sign": {"agree": 3, "disagree": 0}, "on_each_pair's_order": {"agree": 3, "disagree": 0}, "mean_difference": 0.0233, "mean_absolute_difference_as_percent_of_the_mean_size": 3.9, "mean_absolute_difference_in_changes_between_members_as_percent_of_their_mean_size": 3.7}}}]}